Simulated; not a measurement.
{"reaction": "Hf(N(CH3)2)3Cp + cyclo[NHSiH2NHSiH2] → Hf(NHSiH2NHSiH2(cyclo[CHCHCHCHCH]))(N(CH3)2)3", "site": "cyclo[NHSiH2NHSiH2] stands for a silazane ring of two Si. The surface is silicon nitride.", "what": "Exchange, which opens the ring. It breaks Hf–C and Si–N, and makes Hf–N and Si–C.", "abbreviations": {"Cp": "cyclopentadienyl, C5H5"}, "about": "In area-selective deposition, unwanted growth often starts at a few sites or flaws of the surface that should stay bare. This is one first reaction at such a site, of a precursor, a fragment of one, an inhibitor, a co-reactant or a by-product. The second reactant is a small molecule that stands for one site of a surface, and its other groups only cap the bonds that would go on into the solid. It's free in the gas, so it lacks the solid's stiffness, crowding and neighbouring sites, and a cap that bends round and binds can set a value or a trend. Each molecule is taken as a monomer, though some dimerise, as many of Al's do. The entropies and rates are those of two free molecules, so they don't give a chance of sticking to a surface. The reaction was listed by rule, so the same pair may react faster in another way, and its molecules may never have been made. A complex may be held by a cap, and needn't be the lowest. Formulas show which atoms were joined at the start, and no multiple bonds.", "method": {"program": "PySCF 2.15.1, in Gaussian basis sets with density fitting. Elements beyond Kr have scalar-relativistic core potentials, and lighter ones no relativity.", "search": "The learned potential OrbMol-v2 searched each molecule's shapes, conformers and spins. It sought the path from random guesses with the bonds half made, and by drawing the free molecules together, and followed each saddle down on both sides. Isomers of one complex are taken to interconvert freely.", "structures": "The lowest few forms of each molecule and the lowest path's saddles were relaxed in ωB97X-D3(BJ), in def2-TZVP with def2-SVP on C and H. So were that path's intermediates, and the reactants' complex and the deepest one where the potential binds them by over 34 kJ/mol, in one whole spin. That functional also gave the harmonic vibrations (by finite differences), the dipoles, the Mayer bond orders and the Hirshfeld charges, whose free atoms are spherical, spin-restricted Hartree–Fock ones.", "energies": "Single points on those structures in def2-TZVPD, with no counterpoise correction. ωB97M-V is the main method, and each molecule has the spin that is lowest in it. Open shells are unrestricted, and so is a singlet saddle, pair's complex or molecule with a partly filled d shell, where ωB97X-D3(BJ) finds that lower. Those states were tested for stability only in that functional, from which the others start. The d⁰ molecules of Cr, Ru and Os were tested too, unless a doubt says otherwise, but are taken as open shells only where all four functionals prefer that by 8 kJ/mol or more, since exact exchange favours it. Other singlet molecules are restricted and untested. r²SCAN has no exact exchange, and usually puts barriers too low. Spin–orbit coupling is left out, but for the levels of free O, OH and halogen atoms, which are from separate first-order PBE0 runs in our DFT code.", "thermal_terms": "Ideal gases at 1 bar, of rigid rotors with unscaled harmonic vibrations, each in one conformer. The entropy of modes under about 100 cm⁻¹ is damped by Grimme's formula. All the methods share these terms.", "rates": "Transition-state theory from the free reactants over each saddle, with Eckart's tunnelling. That is in series with their meeting, as hard spheres 5 Å across, and with the products' parting, by detailed balance with such a meeting (or for a single product, with its falling apart at kT/h). They're forward rates, in the limit of high pressure, with any complex in a steady state. An error of 10 kJ/mol changes one eightfold at 300 °C. The shared entropies' error can be tenfold too, and isn't in the spread."}, "known_errors": ["Against measurements on small molecules, ωB97M-V missed three of our five marks. Its reaction enthalpies are off by 7 kJ/mol on average (8%) in 27 cases with no transition metal, which passed, and by 20 (24%) in 14 with one, which missed. Its 16 rates of abstraction are off threefold on average, which passed. Its 12 other rates are off twentyfold, and their changes between like cases by 106%, which missed. The worst are its only two of transition metals: Ti(NMe2)4 with NH3 is ten million times too slow, for no known reason, and Fe(CO)4 with H2, which changes spin, 20,000 times too fast. Its 20 activation energies are off by 7 kJ/mol (42%), which missed. In that order CCSD(T), which lacks that Ti case, is off by 6%, 16%, elevenfold, eightfold and 21%. Four more cases have no calculated rate. Nearly all the rates are of silanes and germanes, and none is of Mo, W, Ru, Rh or Ir, nor of an exchange between centres, a silylation, an addition to an oxo or a transfer of O.", "In 47 random cases with a rate, most of them small, a separate search from other random starts gave one over ten times higher in 1 (2%), by 300,000 times, and over ten times lower in 2.", "DFT refines only the potential's lowest saddle for a stage, unless that fails. ", "No site's model was checked against a measurement on a surface. So a small difference between two sites may be chance."], "molecules": {"Hf(N(CH3)2)3Cp": {"spin": "singlet", "reacting_bonds": ["Hf–C 2.51 Å, order 0.35; summed over that group's 5 donor atoms, 1.60"], "charges_e": ["Hf +0.63"], "dipole_D": 0.23, "symmetry_number": 1}, "cyclo[NHSiH2NHSiH2]": {"spin": "singlet", "reacting_bonds": ["Si–N 1.73 Å, order 1.05"], "charges_e": ["Si +0.42"], "dipole_D": 0.0, "symmetry_number": 4}, "Hf(NHSiH2NHSiH2(cyclo[CHCHCHCHCH]))(N(CH3)2)3": {"spin": "singlet", "reacting_bonds": ["Hf–N 2.11 Å, order 0.92", "Si–C 1.91 Å, order 0.90"], "charges_e": ["Hf +0.69", "Si +0.38"], "dipole_D": 1.06, "symmetry_number": 1}}, "the_parted_bond_in_the_product": "Hf–C 5.23 Å, order 0.00", "reaction_enthalpy_at_298_K_kJ_mol": {"ωB97M-V": -17.5, "PW6B95-D3(BJ)": -5.7, "PBE0-D3(BJ)": -24.8, "r²SCAN-D4": -20.4, "range": "19.1 kJ/mol, 112% of their mean size", "signs": "agree"}, "of_which_zero_point_kJ_mol": 3.8, "reaction_entropy_at_298_K_J_mol_K": -177.0, "ωB97M-V_reaction_free_energy_at_1_bar_kJ_mol": {"100 °C": 49.6, "200 °C": 68.8, "300 °C": 87.9, "400 °C": 107.1}, "paths": [{"whole_spin": "singlet", "tries": 260, "path": "The lowest found. A lower one may exist.", "stages": [{"saddle_between": "the reactants' complex and the product, by descents on the potential, whose saddle is like this one", "imaginary_mode_cm-1": "73i", "enthalpy_over_the_free_reactants_at_298_K_kJ_mol": {"ωB97M-V": 66.2, "PW6B95-D3(BJ)": 54.0, "PBE0-D3(BJ)": 47.9, "r²SCAN-D4": 53.4, "range": "18.3 kJ/mol, 33% of their mean size", "signs": "agree"}, "of_which_zero_point_kJ_mol": 7.0, "entropy_at_298_K_J_mol_K": -206.5, "parting": ["Hf–C 2.71 Å, order 0.29; summed over that group's 5 donor atoms, 0.45", "Si–N 1.86 Å, order 0.78"], "forming": ["Hf–N 2.25 Å, order 0.53", "Si–C 2.29 Å, order 0.46"], "other_bonds_between_the_two": ["Hf–Si 2.99 Å, order 0.22", "Hf–H 2.32 Å, order 0.20", "C–Si 2.67 Å, order 0.18"], "charge_on_the_first_reactants_atoms_e": 0.02, "structure_Å": "Hf 0.00 0.00 0.00; C 0.63 2.47 1.70; H 0.88 2.79 0.68; H -0.12 3.18 2.09; H 1.55 2.59 2.32; N 0.16 1.10 1.72; C -0.07 0.63 3.07; H -0.44 -0.40 3.07; H 0.87 0.65 3.67; H -0.81 1.26 3.61; C -1.15 -2.44 1.36; H -0.89 -2.86 2.35; H -1.89 -1.64 1.53; H -1.65 -3.24 0.78; N 0.01 -1.92 0.66; C 1.01 -2.94 0.41; H 1.39 -3.39 1.35; H 1.87 -2.52 -0.13; H 0.60 -3.77 -0.20; C 2.91 0.18 0.09; H 2.53 -0.26 1.03; H 3.68 -0.51 -0.30; H 3.41 1.13 0.36; N 1.83 0.37 -0.86; C 2.29 0.97 -2.09; H 2.76 1.96 -1.92; H 3.04 0.34 -2.60; H 1.45 1.12 -2.79; C -0.66 -0.81 -2.50; H 0.42 -1.01 -2.44; C -1.68 -1.75 -2.29; H -1.54 -2.75 -1.86; C -2.91 -1.19 -2.71; H -3.89 -1.67 -2.65; C -2.66 0.10 -3.20; H -3.40 0.79 -3.62; C -1.26 0.38 -3.04; H -0.72 1.15 -3.59; N -2.18 0.49 -0.27; H -2.65 -0.30 -0.72; Si -1.82 1.90 -1.42; H -2.04 2.77 -2.61; H -0.34 2.00 -1.11; N -2.73 2.82 -0.22; H -2.97 3.79 -0.22; Si -3.12 1.51 0.80; H -2.66 1.56 2.21; H -4.55 1.08 0.82"}], "lowest_complexes_found": [{"what": "the reactants' complex", "enthalpy_over_the_free_reactants_at_298_K_kJ_mol": {"ωB97M-V": -52.2, "PW6B95-D3(BJ)": -57.6, "PBE0-D3(BJ)": -47.7, "r²SCAN-D4": -39.4, "range": "18.2 kJ/mol, 37% of their mean size", "signs": "agree"}, "entropy_at_298_K_J_mol_K": -224.5, "parting": ["Hf–C 2.51 Å, order 0.39; summed over that group's 5 donor atoms, 1.75", "Si–N 1.85 Å, order 0.76"], "forming": ["Hf–N 2.35 Å, order 0.48", "Si–C 3.32 Å, order 0.00"], "other_bonds_between_the_two": ["N–Si 1.99 Å, order 0.60"], "charge_on_the_first_reactants_atoms_e": 0.16}]}], "rates": {"°C": [100, 200, 300, 400], "log10_rate_constant_cm3_per_molecule_and_s": {"ωB97M-V": [-26.5, -24.4, -23.0, -22.0], "PW6B95-D3(BJ)": [-24.8, -23.1, -21.9, -21.1], "PBE0-D3(BJ)": [-23.9, -22.4, -21.3, -20.6], "r²SCAN-D4": [-24.7, -23.0, -21.8, -21.0], "range": [2.6, 2.0, 1.7, 1.4]}, "ωB97M-V_log10_chance_per_collision": [-16.9, -14.9, -13.5, -12.5], "ωB97M-V_limited_at_300_°C_by": "a saddle", "ωB97M-V_tunnelling_factor_at_the_highest_saddle": [1.0, 1.0, 1.0, 1.0]}, "doubts": ["Some of these results are doubtful; see the notes after them."], "notes_on_the_results": {"doubts": ["In the product the new group has bent back and binds the metal again (Hf–N 2.50 Å, order 0.26), which lowers its enthalpy and entropy. A surface may not allow that, unless it's by a neighbouring group of the site itself.", "The highest saddle is also held by another of the model's groups (Hf–H 2.32 Å, order 0.20). Unless that is a neighbouring group of the site itself, a surface may not offer it, so the saddle may lie too low.", "cyclo[NHSiH2NHSiH2] has an imaginary mode, of 164i cm⁻¹, which is counted as real. A lower structure may lie near.", "On the potential the singlet saddle's descent towards the reactants stops in a strained form, about 50 kJ/mol over them. The way between the two wasn't sought, so the barrier may be higher.", "On the potential the singlet saddle's descent towards the products stops in a strained form, about 46 kJ/mol over them. The way between the two wasn't sought, so the barrier may be higher."]}, "run_times": ["search over shapes, conformers and spins, with the learned potential OrbMol-v2, 2 runs (38 to 48 atoms): 230 to 405 s each on 16 vCPUs (AMD EPYC).", "ωB97X-D3(BJ) relaxations and vibrations, and single points in four functionals, in PySCF (38 atoms): 7,710 s on 16 vCPUs (AMD EPYC).", "search over shapes, conformers and spins, with the learned potential OrbMol-v2 (10 atoms): 28 s on 4 vCPUs (AMD EPYC).", "ωB97X-D3(BJ) relaxations and vibrations, and single points in four functionals, in PySCF (10 atoms): 187 s on 8 vCPUs (AMD EPYC).", "ωB97X-D3(BJ) relaxations and vibrations, and single points in four functionals, in PySCF (48 atoms): 15,643 s on 32 vCPUs (AMD EPYC).", "search for a reaction's path, with the learned potential OrbMol-v2 (48 atoms): 6,958 s on 16 vCPUs (AMD EPYC).", "ωB97X-D3(BJ) saddle search and vibrations, and single points in four functionals, in PySCF (48 atoms): 13,975 s on 32 vCPUs (AMD EPYC).", "ωB97X-D3(BJ) relaxation of a complex, its vibrations, and single points in four functionals, in PySCF (48 atoms): 14,453 s on 32 vCPUs (AMD EPYC).", "search for a reaction's path, with the learned potential OrbMol-v2 (48 atoms): 5,156 s on 32 vCPUs (AMD EPYC)."]}